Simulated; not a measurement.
{"material": "Pa-3 SrN₂O₆(111) on R3m InSe(0001)", "family": "junctions of semiconductors and insulators", "design": {"substrate": "InSe R3m", "film": "SrN2O6", "fit": 1}, "method": "One abrupt interface between two stoichiometric slabs in vacuum, at 0 K, with the film strained to the substrate. Indices are on the axes of each space group's standard setting. Each crystal was relaxed beforehand in r²SCAN+rVV10 in VASP. The learned potential PET-MAD ranked its faces and endings, and with D3 chose the arrangement, and but for magnetic metals and some other magnets set the film's thinning and inner displacements and each slab's far face, which DFT holds as they are. r²SCAN+rVV10 in our DFT code (PAW, 480 eV, dipole correction) relaxed up to 6 Å on each side of the interface, and the same atoms of each slab alone, for up to three pairs of endings. The values are those of the pair with the highest work of separation less the cost of its two cuts, which is the potential's less what the bare slabs gain in DFT. Band edges are those of the unstrained bulk crystals in HSE06, plus any spin–orbit shift from r²SCAN in VASP, lined up by the atoms' potentials in each slab's middle, and followed to the interface along any field there.", "check_against_measurements": {"summary": "The valence offsets were compared with published measurements on 103 pairs, whatever face was measured, and the conduction offsets on 40, many of them derived from measured gaps. They were 0.91 and 0.93 eV off (root mean square). Half of the valence offsets were within 0.38 eV, but 19 missed by over 1 eV, and the worst by 3.9 eV. Sorted afterwards, those with a face that is said to be made neutral by a partly filled plane, or with a warning of a field, did no better than predicting no change, and those with a gap of over 6 eV were about 1.2 eV off. The work and the dipole are unchecked. About a fifth of the library was added after this comparison: most of its magnets, ordered alloys and semimetals, every crystal of over 24 atoms, and those with Pr, Nd or a noble gas.", "properties": {"valence offset": {"bar": "missed, with a mean error in a change of 0.92 eV, against a bar of 0.35 and 1.76 for predicting no change", "least_change_taken_as_resolved": "0.95 eV"}, "conduction offset": {"bar": "missed, with a mean error in a change of 0.70 eV, against a bar of 0.35 and 1.42 for predicting no change", "least_change_taken_as_resolved": "0.95 eV"}}}, "known_limit": "Our DFT code often warns that a k-mesh, which is shifted off Γ, lacks the crystal's symmetry. For 107 bulk crystals with that warning, the HSE06 gaps were within 0.1 eV of VASP's. Its effect on the slabs is untested.", "warnings": ["Only those faces of SrN₂O₆ that have small cells were tried, so it may have one of lower energy.", "Nothing tests how far the two crystals would react in time, or whether this interface could be grown. Other faces, endings or oxygen contents can give very different values."], "caution": "Some of these results are doubtful; see the notes after them.", "substrate": {"formula": "InSe", "space_group": "R3m", "lattice_lengths_A": [4.022, 4.022, 25.297], "face": "(0001)", "cells_in_the_ending": 1, "outer_planes_before_relaxing": "Se, In at 1.3 Å", "on_the_relaxed_bare_face": "each element's outermost atom lies at a depth of 0.0 Å for Se and 1.3 Å for In", "hse06_gap_eV": 1.12, "r2scan_rvv10_gap_without_spin_orbit_coupling_eV": 0.8, "spin_orbit_coupling_included": true, "bare_ionisation_energy_eV": 5.68, "bare_electron_affinity_eV": 4.55}, "film": {"formula": "SrN2O6", "space_group": "Pa-3", "lattice_lengths_A": [7.684, 7.684, 7.684], "face": "(111)", "cells_in_the_ending": 1, "outer_planes_before_relaxing": "O₆, N₃ at 0.6 Å, NO₆ at 1.9 Å, Sr₄NO₃ at 2.2 Å", "on_the_relaxed_bare_face": "each element's outermost atom lies at a depth of 0.0 Å for O, 0.6 Å for N and 2.0 Å for Sr", "note": "The lattice lengths are the unstrained crystal's, and the bare levels the strained film's.", "hse06_gap_eV": 5.78, "r2scan_rvv10_gap_without_spin_orbit_coupling_eV": 4.31, "spin_orbit_coupling_included": true, "bare_ionisation_energy_eV": 9.91, "bare_electron_affinity_eV": 4.13}, "fit": "1 cell of SrN₂O₆(111) on 7 of InSe(0001), with [01-1] along [41-50], in 98.1 Å² and 264 atoms; the film is strained by −2.1% and −2.1% in the plane and +2.1% along its normal", "values": {"valence_offset_eV": -4.22, "conduction_offset_eV": 0.44, "work_of_separation_J_per_m2": 0.17, "shortest_distance_across_A": 3.21, "interface_dipole_eV": 0.02, "alignment": "straddling (type I), with the lower conduction edge in InSe and the higher valence edge in InSe"}, "standard_errors": {}, "definitions": {"valence_offset_eV": "The film's valence edge less the substrate's.", "conduction_offset_eV": "The film's conduction edge less the substrate's.", "work_of_separation_J_per_m2": "The energy to part the interface into two relaxed slabs, with the film still strained.", "shortest_distance_across_A": "The shortest distance between an atom of the substrate and one of the film.", "interface_dipole_eV": "How far joining raises the film's levels against the substrate's, from where a common vacuum level puts them."}, "search": ["the learned potential PET-MAD, with D3's dispersion, relaxed 32 placings, and has a work of separation of 0.21 J/m² for this one", "InSe ends, before relaxing and in one cell of its face, in Se, In at 1.3 Å", "SrN₂O₆ ends, before relaxing and in one cell of its face, in O₆, N₃ at 0.6 Å, NO₆ at 1.9 Å, Sr₄NO₃ at 2.2 Å"], "other_endings": [], "bonding": "shortest distance across 3.21 Å (O–Se, the film's atom first); contacts within 1.17 times their covalent radii and 0.7 Å of both atoms' shortest: none", "structure": {"cell_A": [[-2.011, 10.449, 0.0], [-8.044, -6.966, 0.0], [0.0, 0.0, 60.48]], "symbols": "Se In In Se Se In In Se Se In In Se Se In In Se Se In In Se Se In In Se Se In In Se Se In In Se Se In In Se Se In In Se Se In In Se Se In In Se Se In In Se Se In In Se Se In In Se Se In In Se Se In In Se Se In In Se Se In In Se Se In In Se Se In In Se O O O O O O N N N O O O N O O O Sr Sr Sr Sr O O O N O O O N N N O O O O O O O O O O O O N N N O O O N O O O Sr Sr Sr Sr O O O N O O O N N N O O O O O O O O O O O O N N N O O O N O O O Sr Sr Sr Sr O O O N O O O N N N O O O O O O O O O O O O N N N O O O N O O O Sr Sr Sr Sr O O O N O O O N N N O O O O O O O O O O O O N N N O O O N O O O Sr Sr Sr Sr O O O N O O O N N N O O O O O O", "substrate_atoms": 84, "positions_from_the_learned_potential_A": [[-4.02, 0.01, 6.61], [-6.03, -1.15, 7.88], [-6.03, -1.16, 10.67], [-4.02, 6.97, 11.94], [-6.03, -1.16, 15.05], [-4.02, -2.32, 16.32], [-4.02, -2.32, 19.11], [-6.03, -1.16, 20.38], [-4.02, -2.32, 23.48], [-6.03, -3.48, 24.75], [-8.05, -0.03, 27.56], [-4.04, -2.32, 28.81], [-6.03, 3.49, 6.61], [-8.04, 2.33, 7.88], [-8.04, 2.32, 10.67], [-4.02, 0.0, 11.94], [-8.04, 2.32, 15.05], [-6.03, 1.16, 16.32], [-6.03, 1.16, 19.11], [-8.04, 2.32, 20.38], [-6.03, 1.16, 23.48], [-8.04, -0.0, 24.76], [-2.01, 10.45, 27.56], [-6.05, 1.16, 28.79], [-2.01, 3.49, 6.61], [-4.02, 2.33, 7.88], [-4.02, 2.32, 10.67], [-0.0, 0.0, 11.94], [-4.02, 2.32, 15.05], [-2.01, 1.16, 16.32], [-2.01, 1.16, 19.11], [-4.02, 2.32, 20.38], [-2.01, 1.16, 23.48], [-4.03, -0.0, 24.75], [-6.05, 3.47, 27.54], [-2.04, 1.14, 28.78], [-4.02, 6.97, 6.61], [-6.03, 5.81, 7.88], [-6.03, 5.81, 10.67], [-2.01, 3.48, 11.94], [-6.03, 5.81, 15.05], [-4.02, 4.64, 16.32], [-4.02, 4.64, 19.11], [-6.03, 5.81, 20.38], [-4.02, 4.64, 23.48], [-6.03, 3.49, 24.76], [-6.04, -3.49, 27.55], [-4.02, 4.62, 28.78], [-6.03, -3.48, 6.61], [-8.04, -4.64, 7.88], [-8.04, -4.64, 10.67], [-6.03, 3.48, 11.94], [-8.04, -4.64, 15.05], [-8.04, 4.64, 16.32], [-8.04, 4.64, 19.11], [-8.04, -4.64, 20.38], [-8.04, 4.64, 23.48], [-10.05, 3.48, 24.76], [-2.02, 3.47, 27.54], [-8.04, 4.64, 28.81], [-8.04, 0.01, 6.61], [-2.01, 5.81, 7.88], [-2.01, 5.81, 10.67], [-6.03, -3.48, 11.94], [-2.01, 5.81, 15.05], [-8.04, -2.32, 16.32], [-8.04, -2.32, 19.11], [-2.01, 5.81, 20.38], [-8.04, -2.32, 23.48], [-2.01, 3.48, 24.75], [-4.05, 6.95, 27.56], [-8.05, -2.35, 28.81], [-8.04, -6.96, 6.61], [-2.01, -1.15, 7.88], [-2.01, -1.16, 10.67], [-8.04, 0.0, 11.94], [-2.01, -1.16, 15.05], [-2.01, 8.13, 16.32], [-2.01, 8.13, 19.11], [-2.01, -1.16, 20.38], [-2.01, 8.13, 23.48], [-4.02, 6.96, 24.77], [-4.05, -0.01, 27.54], [-2.03, 8.11, 28.74], [-1.31, 4.96, 53.8], [-7.88, 3.29, 53.8], [-3.17, -1.57, 53.8], [-5.95, 2.29, 53.87], [-3.25, 0.6, 53.87], [-3.14, 3.79, 53.87], [-6.83, 2.89, 53.26], [-3.33, -0.46, 53.26], [-2.18, 4.24, 53.27], [-3.6, -0.43, 52.0], [-2.07, 3.99, 52.02], [-6.66, 3.12, 52.01], [-2.1, 8.03, 51.96], [-8.9, 1.2, 51.94], [-2.83, 9.04, 51.96], [-2.61, 6.89, 51.95], [-4.11, 2.23, 51.88], [-8.2, -1.31, 51.6], [-9.06, 3.94, 51.6], [-5.13, 7.54, 51.6], [-7.34, -3.88, 52.0], [-5.26, -4.48, 51.98], [-5.78, -2.38, 51.98], [-6.12, -3.58, 52.0], [-4.64, 4.94, 51.35], [-6.22, 0.42, 51.34], [-1.5, 1.32, 51.35], [-1.44, 1.72, 50.16], [-5.02, 4.79, 50.17], [-5.9, 0.17, 50.16], [-2.44, 2.2, 49.61], [-4.93, 3.69, 49.61], [-4.98, 0.8, 49.61], [-6.5, -0.74, 49.53], [-0.35, 1.65, 49.54], [-5.48, 5.78, 49.53], [-7.71, 3.97, 49.34], [-3.82, -1.75, 49.35], [-8.85, -2.49, 49.35], [-3.76, 8.07, 49.3], [-1.3, 6.58, 49.3], [-9.28, 2.49, 49.29], [-2.74, -1.87, 48.73], [-1.24, 5.47, 48.73], [-8.35, 3.1, 48.73], [-1.62, 5.35, 47.54], [-8.06, 2.83, 47.54], [-2.65, -1.48, 47.55], [-6.13, -3.57, 47.31], [-4.89, -3.32, 47.3], [-6.95, -2.63, 47.3], [-6.51, -4.77, 47.31], [-2.1, 8.04, 47.16], [-6.12, 4.55, 47.16], [-5.11, -0.67, 47.16], [-1.09, 2.81, 47.16], [-5.34, 1.98, 47.01], [-3.26, 1.3, 47.01], [-3.72, 3.42, 47.02], [-4.11, 2.23, 47.01], [-0.57, 0.28, 46.77], [-4.18, 6.28, 46.77], [-7.58, 0.14, 46.78], [-7.49, 0.54, 45.58], [-0.95, 0.13, 45.57], [-3.87, 6.02, 45.57], [-8.5, 1.03, 45.03], [-2.88, 9.46, 45.02], [-2.94, 6.65, 45.02], [-4.49, 5.12, 44.95], [-6.42, 0.46, 44.94], [-1.42, 1.12, 44.94], [-3.73, -0.65, 44.84], [-1.8, 4.01, 44.85], [-6.8, 3.35, 44.84], [-7.74, -3.53, 44.77], [-7.34, 5.46, 44.77], [-5.28, -2.18, 44.76], [-8.76, -3.04, 44.22], [-7.27, 4.34, 44.21], [-4.34, -1.55, 44.21], [-7.65, 4.19, 43.01], [-4.03, -1.81, 43.01], [-8.68, -2.64, 43.02], [-4.11, 2.23, 42.78], [-2.88, 2.49, 42.77], [-4.94, 3.18, 42.78], [-4.5, 1.04, 42.78], [-6.12, -3.57, 42.63], [-2.1, -0.09, 42.63], [-3.1, 5.14, 42.63], [-7.12, 1.65, 42.63], [-3.33, 7.78, 42.48], [-9.3, 0.13, 42.48], [-9.75, 2.26, 42.49], [-2.1, 8.03, 42.48], [-6.6, -0.88, 42.24], [-8.21, -5.33, 42.24], [-5.57, 5.95, 42.25], [-5.48, 6.34, 41.05], [-6.99, -1.03, 41.04], [-7.89, -5.59, 41.04], [-4.48, -3.61, 40.5], [-6.91, -2.15, 40.49], [-6.96, -4.96, 40.49], [-0.46, 0.47, 40.42], [-4.41, 6.26, 40.41], [-7.45, -0.04, 40.41], [-1.72, 5.15, 40.31], [-7.84, 2.85, 40.32], [-2.78, -1.29, 40.31], [-5.73, 2.27, 40.24], [-3.32, 0.81, 40.24], [-3.27, 3.62, 40.24], [-6.75, 2.76, 39.69], [-3.25, -0.31, 39.68], [-2.33, 4.26, 39.68], [-3.63, -0.45, 38.48], [-2.02, 4.0, 38.48], [-6.67, 3.16, 38.49], [-2.1, 8.04, 38.25], [-8.92, 1.32, 38.24], [-2.93, 8.99, 38.25], [-2.49, 6.84, 38.25], [-4.11, 2.23, 38.1], [-8.13, -1.25, 38.1], [-9.14, 3.98, 38.1], [-5.11, 7.46, 38.1], [-7.35, -3.83, 37.95], [-5.27, -4.51, 37.95], [-5.73, -2.38, 37.96], [-6.12, -3.58, 37.95], [-4.59, 4.92, 37.71], [-6.2, 0.47, 37.71], [-1.55, 1.3, 37.72], [-1.46, 1.63, 36.53], [-4.9, 4.83, 36.5], [-5.95, 0.24, 36.5], [-2.47, 2.06, 35.92], [-4.76, 3.74, 35.89], [-5.08, 0.92, 35.9], [-6.57, -0.66, 35.91], [-0.37, 1.54, 35.93], [-5.36, 5.82, 35.9], [-7.69, 3.96, 35.75], [-3.79, -1.73, 35.75], [-8.86, -2.48, 35.75], [-3.74, 8.08, 35.61], [-1.28, 6.6, 35.61], [-9.27, 2.5, 35.6], [-2.73, -1.86, 35.09], [-1.22, 5.48, 35.09], [-8.33, 3.11, 35.09], [-1.59, 5.32, 33.9], [-8.0, 2.88, 33.9], [-2.69, -1.44, 33.91], [-6.11, -3.55, 33.47], [-4.91, -3.22, 33.46], [-7.0, -2.68, 33.46], [-6.42, -4.77, 33.49], [-2.08, 8.05, 33.39], [-6.01, 4.6, 33.7], [-5.17, -0.59, 33.7], [-1.1, 2.73, 33.72], [-5.34, 2.11, 32.96], [-3.35, 1.25, 32.96], [-3.6, 3.4, 32.96], [-4.1, 2.25, 32.96], [-0.57, 0.26, 33.21], [-4.15, 6.31, 33.21], [-7.58, 0.19, 33.22], [-7.58, -0.13, 31.99], [-0.26, 0.44, 31.99], [-4.43, 6.48, 31.98], [-8.61, 0.01, 31.33], [-9.92, 2.96, 31.33], [-3.78, 7.29, 31.32], [-5.36, 5.8, 31.49], [-6.53, -0.59, 31.49], [-0.38, 1.58, 31.51]], "relaxed_positions_A": [[-4.02, 0.01, 6.61], [-6.03, -1.15, 7.88], [-6.03, -1.16, 10.67], [-4.02, 6.97, 11.94], [-6.03, -1.16, 15.05], [-4.02, -2.32, 16.32], [-4.02, -2.32, 19.11], [-6.03, -1.16, 20.38], [-4.02, -2.32, 23.48], [-6.03, -3.48, 24.75], [-8.05, -0.02, 27.55], [-4.04, -2.31, 28.82], [-6.03, 3.49, 6.61], [-8.04, 2.33, 7.88], [-8.04, 2.32, 10.67], [-4.02, 0.0, 11.94], [-8.04, 2.32, 15.05], [-6.03, 1.16, 16.32], [-6.03, 1.16, 19.11], [-8.04, 2.32, 20.38], [-6.03, 1.16, 23.48], [-8.04, -0.0, 24.76], [-2.01, 10.46, 27.55], [-6.04, 1.18, 28.8], [-2.01, 3.49, 6.61], [-4.02, 2.33, 7.88], [-4.02, 2.32, 10.67], [0.0, 0.0, 11.94], [-4.02, 2.32, 15.05], [-2.01, 1.16, 16.32], [-2.01, 1.16, 19.11], [-4.02, 2.32, 20.38], [-2.01, 1.16, 23.48], [-4.03, 0.0, 24.74], [-6.03, 3.49, 27.52], [-2.04, 1.15, 28.8], [-4.02, 6.97, 6.61], [-6.03, 5.81, 7.88], [-6.03, 5.81, 10.67], [-2.01, 3.48, 11.94], [-6.03, 5.81, 15.05], [-4.02, 4.64, 16.32], [-4.02, 4.64, 19.11], [-6.03, 5.81, 20.38], [-4.02, 4.64, 23.48], [-6.03, 3.48, 24.74], [-6.04, -3.49, 27.54], [-4.01, 4.63, 28.8], [-6.03, -3.48, 6.61], [-8.04, -4.64, 7.88], [-8.04, -4.64, 10.67], [-6.03, 3.48, 11.94], [-8.04, -4.64, 15.05], [-8.04, 4.64, 16.32], [-8.04, 4.64, 19.11], [-8.04, -4.64, 20.38], [-8.04, 4.64, 23.48], [-10.05, 3.49, 24.76], [-2.01, 3.47, 27.52], [-8.03, 4.64, 28.82], [-8.04, 0.01, 6.61], [-2.01, 5.81, 7.88], [-2.01, 5.81, 10.67], [-6.03, -3.48, 11.94], [-2.01, 5.81, 15.05], [-8.04, -2.32, 16.32], [-8.04, -2.32, 19.11], [-2.01, 5.81, 20.38], [-8.04, -2.32, 23.48], [-2.01, 3.48, 24.74], [-4.05, 6.97, 27.55], [-8.05, -2.35, 28.82], [-8.04, -6.96, 6.61], [-2.01, -1.15, 7.88], [-2.01, -1.16, 10.67], [-8.04, 0.0, 11.94], [-2.01, -1.16, 15.05], [-2.01, 8.13, 16.32], [-2.01, 8.13, 19.11], [-2.01, -1.16, 20.38], [-2.01, 8.13, 23.48], [-4.03, 6.96, 24.76], [-4.05, -0.01, 27.52], [-2.02, 8.13, 28.76], [-1.3, 4.98, 53.71], [-7.87, 3.3, 53.71], [-3.16, -1.55, 53.71], [-5.94, 2.31, 53.78], [-3.24, 0.62, 53.78], [-3.13, 3.8, 53.78], [-6.82, 2.91, 53.17], [-3.32, -0.44, 53.17], [-2.17, 4.26, 53.17], [-3.59, -0.41, 51.91], [-2.06, 4.0, 51.93], [-6.66, 3.14, 51.92], [-2.09, 8.05, 51.86], [-8.89, 1.22, 51.84], [-2.82, 9.06, 51.87], [-2.6, 6.91, 51.85], [-4.1, 2.24, 51.79], [-8.2, -1.29, 51.51], [-9.05, 3.96, 51.51], [-5.12, 7.55, 51.51], [-7.33, -3.86, 51.91], [-5.25, -4.46, 51.88], [-5.77, -2.36, 51.89], [-6.12, -3.56, 51.91], [-4.63, 4.96, 51.26], [-6.21, 0.44, 51.25], [-1.49, 1.34, 51.25], [-1.43, 1.74, 50.07], [-5.01, 4.81, 50.07], [-5.89, 0.19, 50.07], [-2.43, 2.22, 49.52], [-4.92, 3.71, 49.52], [-4.97, 0.82, 49.52], [-6.5, -0.72, 49.43], [-0.34, 1.67, 49.45], [-5.47, 5.8, 49.44], [-7.7, 3.99, 49.25], [-3.81, -1.74, 49.26], [-8.85, -2.47, 49.25], [-3.75, 8.09, 49.21], [-1.29, 6.6, 49.21], [-9.28, 2.51, 49.2], [-2.73, -1.85, 48.64], [-1.24, 5.49, 48.64], [-8.34, 3.12, 48.63], [-1.61, 5.37, 47.45], [-8.05, 2.85, 47.45], [-2.64, -1.46, 47.46], [-6.12, -3.55, 47.22], [-4.89, -3.3, 47.21], [-6.95, -2.61, 47.21], [-6.51, -4.75, 47.22], [-2.09, 8.06, 47.07], [-6.11, 4.57, 47.07], [-5.11, -0.65, 47.07], [-1.08, 2.83, 47.07], [-5.33, 2.0, 46.92], [-3.25, 1.31, 46.92], [-3.71, 3.44, 46.93], [-4.1, 2.25, 46.92], [-0.56, 0.3, 46.67], [-4.18, 6.3, 46.67], [-7.57, 0.16, 46.69], [-7.48, 0.56, 45.49], [-0.95, 0.15, 45.48], [-3.86, 6.04, 45.48], [-8.5, 1.05, 44.94], [-2.88, 9.48, 44.93], [-2.93, 6.67, 44.92], [-4.48, 5.14, 44.86], [-6.41, 0.48, 44.85], [-1.41, 1.14, 44.85], [-3.73, -0.63, 44.75], [-1.8, 4.03, 44.76], [-6.8, 3.37, 44.75], [-7.73, -3.52, 44.67], [-7.34, 5.48, 44.68], [-5.27, -2.16, 44.67], [-8.75, -3.02, 44.13], [-7.26, 4.35, 44.12], [-4.34, -1.53, 44.12], [-7.64, 4.21, 42.92], [-4.03, -1.79, 42.92], [-8.68, -2.62, 42.93], [-4.11, 2.25, 42.69], [-2.88, 2.5, 42.68], [-4.94, 3.2, 42.68], [-4.5, 1.06, 42.69], [-6.11, -3.55, 42.54], [-2.09, -0.07, 42.54], [-3.09, 5.16, 42.54], [-7.11, 1.67, 42.54], [-3.32, 7.8, 42.39], [-9.29, 0.15, 42.39], [-9.74, 2.28, 42.4], [-2.09, 8.05, 42.39], [-6.59, -0.86, 42.15], [-8.2, -5.31, 42.15], [-5.56, 5.97, 42.16], [-5.47, 6.36, 40.96], [-6.98, -1.01, 40.95], [-7.88, -5.57, 40.95], [-4.47, -3.59, 40.41], [-6.9, -2.14, 40.4], [-6.95, -4.94, 40.4], [-0.46, 0.49, 40.33], [-4.4, 6.28, 40.32], [-7.44, -0.02, 40.32], [-1.71, 5.17, 40.22], [-7.83, 2.86, 40.23], [-2.77, -1.27, 40.22], [-5.72, 2.29, 40.15], [-3.32, 0.83, 40.15], [-3.26, 3.64, 40.14], [-6.74, 2.78, 39.6], [-3.24, -0.29, 39.59], [-2.33, 4.28, 39.59], [-3.62, -0.44, 38.39], [-2.01, 4.01, 38.39], [-6.66, 3.18, 38.4], [-2.1, 8.06, 38.16], [-8.91, 1.34, 38.15], [-2.92, 9.0, 38.15], [-2.48, 6.86, 38.16], [-4.1, 2.25, 38.01], [-8.12, -1.23, 38.01], [-9.13, 3.99, 38.01], [-5.1, 7.48, 38.01], [-7.35, -3.81, 37.86], [-5.27, -4.49, 37.86], [-5.72, -2.37, 37.87], [-6.11, -3.56, 37.86], [-4.58, 4.94, 37.62], [-6.19, 0.49, 37.62], [-1.54, 1.32, 37.63], [-1.46, 1.68, 36.44], [-4.93, 4.83, 36.42], [-5.91, 0.25, 36.42], [-2.47, 2.14, 35.85], [-4.82, 3.73, 35.84], [-5.01, 0.9, 35.84], [-6.53, -0.66, 35.82], [-0.37, 1.59, 35.83], [-5.4, 5.82, 35.81], [-7.69, 3.99, 35.73], [-3.81, -1.73, 35.72], [-8.84, -2.47, 35.72], [-3.75, 8.05, 35.6], [-1.25, 6.61, 35.6], [-9.29, 2.53, 35.6], [-2.73, -1.86, 35.07], [-1.22, 5.49, 35.07], [-8.33, 3.13, 35.08], [-1.61, 5.34, 33.89], [-8.01, 2.87, 33.89], [-2.67, -1.45, 33.89], [-6.1, -3.55, 33.49], [-4.89, -3.24, 33.49], [-6.97, -2.65, 33.49], [-6.45, -4.75, 33.53], [-2.08, 8.06, 33.35], [-6.03, 4.59, 33.57], [-5.15, -0.59, 33.58], [-1.11, 2.76, 33.59], [-5.33, 2.08, 32.97], [-3.32, 1.28, 32.97], [-3.63, 3.42, 32.97], [-4.1, 2.26, 32.96], [-0.56, 0.26, 33.2], [-4.13, 6.31, 33.21], [-7.58, 0.2, 33.22], [-7.64, -0.19, 32.01], [-0.15, 0.43, 32.0], [-4.44, 6.56, 31.99], [-8.71, -0.1, 31.4], [-9.73, 2.94, 31.42], [-3.81, 7.44, 31.39], [-5.36, 5.89, 31.46], [-6.6, -0.63, 31.47], [-0.26, 1.56, 31.48]], "largest_force_eV_per_A": 0.22}, "notes_on_the_results": {"warnings": ["The joined cell has rearranged, moving an atom of O in SrN₂O₆ by 1.3 Å, and another search could end elsewhere.", "Alone, the slab of SrN₂O₆ has rearranged, moving an atom of O by 1.2 Å, much as in the joined cell. Its bare levels are that slab's, and the work is measured against it."]}, "run_times": ["structure search with the learned potential PET-MAD and D3 (264 atoms): 925 s on 16 vCPUs (Intel Xeon).", "r²SCAN+rVV10 potentials and edges of a bulk crystal in our DFT code, 2 runs (4 to 36 atoms): 6 to 8 s each on 16 vCPUs (AMD EPYC, Intel Xeon).", "HSE06 band edges of a bulk crystal in our DFT code (4 atoms): 13 s on 16 vCPUs (AMD EPYC).", "HSE06 band edges of a bulk crystal in our DFT code (36 atoms): 16 s on 60 vCPUs (AMD EPYC).", "r²SCAN+rVV10 relaxation of a slab in our DFT code, 3 runs (84 to 264 atoms): 69 to 1,312 s each on 16 vCPUs (AMD EPYC, Intel Xeon).", "r²SCAN+rVV10 single point of a slab in our DFT code, 3 runs (84 to 264 atoms): 61 to 462 s each on 16 vCPUs (AMD EPYC, Intel Xeon)."]}